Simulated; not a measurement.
{"subject": "Segregation of Au to the Σ3 (111)[1-10] symmetric tilt boundary of Mo (bcc)", "series": ["Guests at the Σ3 (111)[1-10] symmetric tilt boundary of Mo (bcc), in which the guest changes", "Au at the grain boundaries of Mo (bcc), in which the boundary changes", "Au at the Σ3 (111)[1-10] symmetric tilt boundary of bcc metals, in which the host changes"], "method": "Plane-wave PAW r²SCAN, at a cutoff of 450 eV, with no spin–orbit coupling, zero-point energy or entropy. The periodic cell has 120 sites and one guest for every 0.69 nm² of the boundary, 8.9 Å from its images. Its size is fixed, and its second boundary, whose atoms are held, is 13.9 Å away. The learned potential PET-MAD proposed forms at the boundary from 24 starts. r²SCAN relaxed 6 of those forms, mostly the likeliest to be lowest. The perfect crystal, in a cell of 128 sites, was searched likewise. The starts had the guest both on sites and in holes, and an atom that it replaces goes to the perfect crystal. The boundary has more symmetry than the whole cell, so some of the forms that were relaxed may be near copies. Only the lowest of any that match is listed. A guest beside a vacancy wasn't tried, and a large one may lie lower there. Relaxations ran to 0.015 eV/Å, looser than the program's default, on 6 k-points with a Gaussian smearing of 0.25 eV. Each energy is a single point on 30 k-points, at a smearing of 0.15 eV, with a search for lower electronic states, extrapolated to no smearing. In those the program solves a few k-points and interpolates to the rest, which isn't its default, and the search's trials take a coarser mesh. The other cells' meshes are about as dense. The other methods are such single points on r²SCAN's lowest structures, scaled to their own volume of Mo: PBEsol (330 eV, lengths × 0.9932) and RPBE (330 eV, lengths × 1.008). Neighbours are an element's atoms up to 1.25 times as far as its nearest. A segregation energy is a form's energy less that of the guest's lowest form in the perfect crystal, so a negative one means that the boundary binds it. Whether the guest would dissolve or precipitate isn't tested.", "known_errors": "In our tests on 14 cases in metals, twice the area moved the lowest segregation energy by 0.04 eV on average (6% of the mean size, and at most 0.20 eV), and the change in the work of separation by 0.05 eV on average (5% of the mean size, and at most 0.39 eV). Harder searches on other potentials found a form over 0.05 eV lower, in the bulk or at the boundary, in none of 40 random cases, and on the faces in 1 of 40.", "lab_check": "This sort missed its lab check, of segregation energies in metals. Differences between guests' enthalpies in one metal were off by 0.43 eV, or 139% of their measured size. The median of three of our higher-energy boundaries stood for a polycrystal. Ours is the lowest site's energy at 0 K, while a measurement is made hot, and averages over many sites.", "clean_boundary": {"method": "r²SCAN", "crystal": "bcc", "sigma": 3, "disorientation_deg": 60.0, "energy_J_m2": 2.026, "excess_volume_A": 0.26, "work_of_separation_J_m2": 4.41, "roomiest_hole_radius_A": 2.1, "roomiest_hole_radius_in_the_bulk_A": 1.76, "repeat_in_coincidence_cells": 1, "found_by": "A search of 2,861 trials on interatomic potentials, ranked by the learned PET-MAD, varied the grains' slide, the boundary's number of atoms and its repeat, at the crystal's composition. r²SCAN relaxed the lowest candidates, and this is the lowest of those that ended soundly, or the simplest that ties with it. Another form lies within 3% of its energy."}, "in_the_perfect_crystal": [{"form": "in place of Mo", "r²SCAN": {"site_without_the_guest": {"neighbours": "14 Mo at a mean 2.91 Å", "Voronoi_volume_A3": 15.6}, "guest_to_neighbours_A": {"Mo": [2.8, 2.8, 2.8, 2.8, 2.8, 2.8, 2.8, 2.8, 3.11, 3.11, 3.11, 3.11, 3.11, 3.11]}, "guest_Voronoi_volume_A3": 16.3, "largest_move_of_the_host_A": 0.07, "guest_Bader_charge_e": -1.15}}], "at_the_boundary": [{"form": "in place of Mo, on the plane (the roomiest site)", "r²SCAN": {"site_without_the_guest": {"neighbours": "14 Mo at a mean 3.00 Å", "Voronoi_volume_A3": 18.1}, "guest_to_neighbours_A": {"Mo": [2.83, 2.84, 2.87, 2.87, 2.89, 2.9, 2.96, 2.97, 3.11, 3.12, 3.19, 3.2, 3.26, 3.26]}, "guest_Voronoi_volume_A3": 18.6, "largest_move_of_the_host_A": 0.11, "guest_Bader_charge_e": -1.07, "segregation_energy_eV": -1.55}}, {"form": "in place of Mo, 1.2 Å from the plane (the tightest site)", "r²SCAN": {"site_without_the_guest": {"neighbours": "10 Mo at a mean 2.77 Å", "Voronoi_volume_A3": 15.4}, "guest_to_neighbours_A": {"Mo": [2.54, 2.6, 2.69, 2.7, 2.7, 2.86, 2.94, 2.94, 2.94, 2.97, 3.0]}, "guest_Voronoi_volume_A3": 15.9, "largest_move_of_the_host_A": 0.15, "guest_Bader_charge_e": -1.36, "segregation_energy_eV": -1.04}}, {"form": "in place of Mo, 1.9 Å from the plane", "r²SCAN": {"site_without_the_guest": {"neighbours": "13 Mo at a mean 2.93 Å", "Voronoi_volume_A3": 17.0}, "guest_off_that_site_A": 0.4, "guest_to_neighbours_A": {"Mo": [2.66, 2.69, 2.7, 2.89, 2.9, 2.93, 2.93, 2.98, 3.02, 3.16]}, "guest_Voronoi_volume_A3": 17.8, "largest_move_of_the_host_A": 0.14, "guest_Bader_charge_e": -0.98, "segregation_energy_eV": -0.75}}, {"form": "in place of Mo, 2.9 Å from the plane", "r²SCAN": {"site_without_the_guest": {"neighbours": "14 Mo at a mean 2.90 Å", "Voronoi_volume_A3": 15.7}, "guest_to_neighbours_A": {"Mo": [2.8, 2.82, 2.83, 2.83, 2.83, 2.83, 2.84, 2.88, 2.93, 2.94, 2.95, 3.12, 3.12, 3.13]}, "guest_Voronoi_volume_A3": 16.4, "largest_move_of_the_host_A": 0.14, "guest_Bader_charge_e": -1.13, "segregation_energy_eV": -0.32}}], "lowest_form": {"segregation_energy_eV": {"r²SCAN": -1.55, "PBEsol": -1.41, "RPBE": -1.41}, "agreement": "The methods agree on the sign. In r²SCAN, PBEsol and RPBE the boundary binds the guest. They span 0.14 eV, or 9% of the largest."}, "cohesion": {"method": "The cell is parted at the weakest cut that was found for the clean boundary (others may be as weak) by 13 Å of vacuum, with a dipole correction, and relaxed. The change in the work of separation is the guest's energy on the faces less that in its lowest form at the boundary (Rice and Wang's measure), so a positive one strengthens it and a negative one embrittles it. This is ideal brittle parting, with no plasticity, and it matters only as far as the guest gathers there. r²SCAN relaxed 4 of the potential's forms on the faces.", "lab_check": "This sort passed its lab check, of the sign of a guest's effect on cohesion in metals. Most of those measurements are loose, and the size of the change is unchecked.", "with_the_guest_in_its_lowest_form_on_or_just_under_either_face": {"form": "added, 1.1 Å beyond the outermost plane of a face", "r²SCAN": {"guest_to_neighbours_A": {"Mo": [2.71, 2.83, 2.84, 2.84, 3.14, 3.14, 3.15]}, "largest_move_of_the_host_A": 0.16, "guest_Bader_charge_e": -0.82, "change_in_work_function_eV": 0.3, "segregation_energy_eV": -2.16}, "change_in_work_of_separation_eV_per_guest": {"r²SCAN": -0.6, "PBEsol": -0.6, "RPBE": -0.8}, "at_this_coverage": {"r²SCAN": {"J_m2": -0.14, "percent_of_the_clean_work": -3.2}}, "agreement": "The methods agree on the sign. In r²SCAN, PBEsol and RPBE it lowers the work of separation of the boundary. They span 0.20 eV, or 25% of the largest."}, "with_the_guest_left_where_that_cut_finds_it": {"form": "in place of Mo, 0.2 Å beyond the outermost plane of a face", "r²SCAN": {"site_without_the_guest": {"neighbours": "7 Mo at a mean 2.75 Å"}, "guest_to_neighbours_A": {"Mo": [2.7, 2.81, 2.81, 2.81, 3.06, 3.06, 3.06]}, "largest_move_of_the_host_A": 0.11, "guest_Bader_charge_e": -0.84, "change_in_work_function_eV": 0.12, "segregation_energy_eV": -1.95}, "change_in_work_of_separation_eV_per_guest": {"r²SCAN": -0.39, "PBEsol": -0.46, "RPBE": -0.59}, "at_this_coverage": {"r²SCAN": {"J_m2": -0.09, "percent_of_the_clean_work": -2.1}}, "agreement": "The methods agree on the sign. In r²SCAN, PBEsol and RPBE it lowers the work of this parting, which isn't the easiest. They span 0.20 eV, or 34% of the largest."}}, "structure": {"about": "The lowest form at the boundary, relaxed in r²SCAN, in Å, from the guest outwards. The boundary is normal to z.", "cell": [[8.912, 0.0, 0.0], [4.456, 7.718, 0.0], [0.0, 0.0, 27.811]], "atoms": "Au 0.00 0.00 0.00; Mo -0.05 -2.54 -1.26; Mo -2.24 1.21 1.26; Mo -0.05 0.10 -2.87; Mo 0.04 -0.11 2.87; Mo 2.31 1.21 1.24; Mo 2.22 1.40 -1.24; Mo -2.31 1.40 -1.22; Mo 0.04 -2.71 1.22; Mo 0.04 2.46 1.91; Mo 2.17 -1.19 -1.91; Mo -2.26 -1.19 -1.91; Mo -2.18 -1.38 1.90; Mo 2.26 -1.38 1.90; Mo -0.04 2.65 -1.90; Mo 2.22 3.86 0.01; Mo -2.23 3.86 0.00; Mo -4.46 -0.01 0.00; Mo -0.05 -2.49 -3.80; Mo -2.20 1.19 3.80; Mo 2.28 1.19 3.80; Mo 2.19 1.39 -3.80; Mo -2.28 1.39 -3.79; Mo 0.04 -2.68 3.79; Mo -2.18 3.76 2.86; Mo 2.19 -3.76 -2.86; Mo 2.26 3.76 2.86; Mo -2.29 -3.75 -2.86; Mo 4.41 0.09 -2.86; Mo -4.42 -0.12 2.86; Mo 0.04 2.45 4.67; Mo -4.50 -2.48 -1.21; Mo 2.17 -1.18 -4.67; Mo -4.42 -2.68 1.21; Mo -2.27 -1.18 -4.67; Mo -2.18 -1.39 4.68; Mo 2.27 -1.39 4.68; Mo -0.05 2.67 -4.67; Mo 4.49 2.48 1.93; Mo 4.42 2.65 -1.93; Mo 0.04 -0.11 5.59; Mo -0.05 0.11 -5.60; Mo -4.50 -2.48 -3.78; Mo -4.41 -2.68 3.78; Mo 4.50 2.46 4.68; Mo -0.05 -2.47 -6.51; Mo -2.18 1.17 6.50; Mo 4.41 2.67 -4.68; Mo 2.28 1.17 6.50; Mo 2.18 1.40 -6.50; Mo -2.28 1.40 -6.50; Mo 0.05 -2.69 6.50; Mo -2.18 3.75 5.59; Mo 2.18 -3.75 -5.59; Mo 2.27 3.75 5.59; Mo -2.28 -3.75 -5.59; Mo 4.41 0.10 -5.59; Mo -4.41 -0.12 5.59; Mo 0.05 2.45 7.41; Mo 2.17 -1.17 -7.41; Mo -2.28 -1.17 -7.41; Mo -2.18 -1.40 7.41; Mo 2.27 -1.40 7.41; Mo -0.05 2.68 -7.41; Mo -4.51 -2.46 -6.49; Mo -4.41 -2.69 6.49; Mo 0.05 -0.13 8.33; Mo -0.05 0.12 -8.33; Mo 4.50 2.45 7.41; Mo 4.40 2.68 -7.41; Mo -2.18 3.73 8.33; Mo 2.18 -3.74 -8.33; Mo 2.28 3.73 8.33; Mo -2.28 -3.74 -8.33; Mo 4.40 0.11 -8.33; Mo -4.41 -0.13 8.33; Mo -0.05 -2.45 -9.23; Mo -2.18 1.16 9.23; Mo 2.28 1.16 9.23; Mo 2.17 1.41 -9.23; Mo -2.28 1.41 -9.23; Mo 0.05 -2.70 9.23; Mo 0.05 2.45 10.12; Mo 2.17 -1.17 -10.12; Mo -2.28 -1.17 -10.12; Mo -2.18 -1.41 10.12; Mo 2.28 -1.41 10.12; Mo -0.05 2.69 -10.12; Mo -4.51 -2.45 -9.23; Mo -4.41 -2.70 9.23; Mo -0.06 0.13 -11.05; Mo 0.05 -0.14 11.05; Mo 4.51 2.45 10.12; Mo 4.40 2.69 -10.12; Mo -2.17 3.72 11.05; Mo 2.17 -3.73 -11.05; Mo 2.28 3.72 11.05; Mo -2.29 -3.73 -11.05; Mo 4.40 0.13 -11.05; Mo -4.40 -0.14 11.05; Mo -0.06 -2.45 -11.99; Mo -2.18 1.16 11.99; Mo 2.28 1.16 11.99; Mo 2.17 1.41 -11.99; Mo -2.28 1.41 -11.99; Mo 0.05 -2.70 11.99; Mo 0.05 2.44 12.69; Mo 2.17 -1.16 -12.69; Mo -2.29 -1.16 -12.69; Mo -2.17 -1.42 12.69; Mo 2.28 -1.42 12.69; Mo -0.06 2.70 -12.69; Mo -4.51 -2.45 -11.99; Mo -4.41 -2.70 11.99; Mo 4.51 2.44 12.69; Mo 4.40 2.70 -12.69; Mo 0.00 0.00 -13.90; Mo 2.23 3.86 -13.90; Mo 4.45 0.00 -13.90; Mo 6.68 3.86 -13.90"}, "run_times": ["relaxations with the learned potential PET-MAD, which propose the guest's sites, 3 runs (120 to 128 atoms): 87 to 122 s each on 16 vCPUs (AMD EPYC, Intel Xeon).", "r²SCAN relaxation, 12 runs (120 to 129 atoms): 177 to 1,299 s each on 8 vCPUs (AMD EPYC, Intel Xeon).", "r²SCAN single point, with a search for lower electronic states, in the DFT code, 2 runs (128 atoms): 340 to 561 s each on 16 vCPUs (AMD EPYC, Intel Xeon).", "PBEsol stresses of the perfect crystal, for its lattice, in the DFT code (1 atoms): 5 s on 16 vCPUs (AMD EPYC).", "PBEsol single point, with a search for lower electronic states, in the DFT code, 4 runs (120 to 128 atoms): 20 to 42 s each on one H100.", "PBEsol single point, with a search for lower electronic states, in the DFT code, 3 runs (120 to 128 atoms): 21 to 31 s each on one H200.", "RPBE stresses of the perfect crystal, for its lattice, in the DFT code (1 atoms): 4 s on 16 vCPUs (AMD EPYC).", "RPBE single point, with a search for lower electronic states, in the DFT code, 5 runs (120 to 128 atoms): 17 to 31 s each on one H100.", "r²SCAN single point, with a search for lower electronic states, in the DFT code, 2 runs (120 atoms): 47 to 62 s each on one H200.", "r²SCAN single point, with a search for lower electronic states, in the DFT code, 8 runs (120 to 121 atoms): 39 to 81 s each on one H100.", "RPBE single point, with a search for lower electronic states, in the DFT code, 2 runs (120 atoms): 21 to 24 s each on one H200.", "r²SCAN relaxation, in which at least one calculation stopped for want of memory, 6 runs: 519 to 1,324 s each on 8 vCPUs (AMD EPYC, AMD EPYC 9755, Intel Xeon).", "r²SCAN relaxation (120 atoms): 19 s on one H200.", "r²SCAN relaxation, 4 runs (120 to 121 atoms): 16 to 20 s each on one H100.", "r²SCAN relaxation (120 atoms): 686 s on 16 vCPUs (Intel Xeon)."]}